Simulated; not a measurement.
{"material": "4H SiC(10-10) on Pmn2₁ Cu₂CdGeS₄(110)", "family": "junctions of semiconductors and insulators", "design": {"substrate": "Cu2CdGeS4", "film": "SiC 4H", "fit": 1}, "method": "One abrupt interface between two stoichiometric slabs in vacuum, at 0 K, with the film strained to the substrate. Indices are on the axes of each space group's standard setting. Each crystal was relaxed beforehand in r²SCAN+rVV10 in VASP. The learned potential PET-MAD ranked its faces and endings, and with D3 chose the arrangement, and but for magnetic metals and some other magnets set the film's thinning and inner displacements and each slab's far face, which DFT holds as they are. r²SCAN+rVV10 in our DFT code (PAW, 480 eV, dipole correction) relaxed up to 6 Å on each side of the interface, and the same atoms of each slab alone, for up to three pairs of endings. The values are those of the pair with the highest work of separation less the cost of its two cuts, which is the potential's less what the bare slabs gain in DFT. Band edges are those of the unstrained bulk crystals in HSE06, plus any spin–orbit shift from r²SCAN in VASP, lined up by the atoms' potentials in each slab's middle, and followed to the interface along any field there.", "check_against_measurements": {"summary": "The valence offsets were compared with published measurements on 103 pairs, whatever face was measured, and the conduction offsets on 40, many of them derived from measured gaps. They were 0.91 and 0.93 eV off (root mean square). Half of the valence offsets were within 0.38 eV, but 19 missed by over 1 eV, and the worst by 3.9 eV. Sorted afterwards, those with a face that is said to be made neutral by a partly filled plane, or with a warning of a field, did no better than predicting no change, and those with a gap of over 6 eV were about 1.2 eV off. The work and the dipole are unchecked. About a fifth of the library was added after this comparison: most of its magnets, ordered alloys and semimetals, every crystal of over 24 atoms, and those with Pr, Nd or a noble gas.", "properties": {"valence offset": {"bar": "missed, with a mean error in a change of 0.92 eV, against a bar of 0.35 and 1.76 for predicting no change", "least_change_taken_as_resolved": "0.95 eV"}, "conduction offset": {"bar": "missed, with a mean error in a change of 0.70 eV, against a bar of 0.35 and 1.42 for predicting no change", "least_change_taken_as_resolved": "0.95 eV"}}}, "warnings": ["Nothing tests how far the two crystals would react in time, or whether this interface could be grown. Other faces, endings or oxygen contents can give very different values."], "caution": "Some of these results are doubtful; see the notes after them.", "substrate": {"formula": "Cu2CdGeS4", "space_group": "Pmn2_1", "lattice_lengths_A": [7.665, 6.509, 6.278], "face": "(110)", "cells_in_the_ending": 1, "outer_planes_before_relaxing": "CdS, CuS at 0.4 Å, CuS at 1.3 Å, GeS at 1.7 Å", "on_the_relaxed_bare_face": "each element's outermost atom lies at a depth of 0.0 Å for S, 0.6 Å for Cd, 1.0 Å for Cu and 1.7 Å for Ge", "hse06_gap_eV": 1.7, "r2scan_rvv10_gap_without_spin_orbit_coupling_eV": 0.82, "spin_orbit_coupling_included": true, "bare_ionisation_energy_eV": 5.58, "bare_electron_affinity_eV": 3.88}, "film": {"formula": "SiC", "space_group": "P6_3mc (4H)", "lattice_lengths_A": [3.074, 3.074, 10.063], "face": "(10-10)", "cells_in_the_ending": 1, "outer_planes_before_relaxing": "SiC, Si₂C₂ at 0.9 Å, SiC at 1.8 Å, SiC at 2.7 Å", "on_the_relaxed_bare_face": "each element's outermost atom lies at a depth of 0.0 Å for C and 0.0 Å for Si", "note": "The lattice lengths are the unstrained crystal's, and the bare levels the strained film's.", "hse06_gap_eV": 3.14, "r2scan_rvv10_gap_without_spin_orbit_coupling_eV": 2.57, "spin_orbit_coupling_included": false, "bare_ionisation_energy_eV": 6.45, "bare_electron_affinity_eV": 3.3}, "fit": "2 cells of SiC(10-10) on 1 of Cu₂CdGeS₄(110), with [1-210] along [001], in 63.1 Å² and 192 atoms; the film is strained by +2.1% and −0.1% in the plane and −0.4% along its normal", "values": {"valence_offset_eV": -0.78, "conduction_offset_eV": 0.66, "work_of_separation_J_per_m2": 1.71, "shortest_distance_across_A": 1.84, "interface_dipole_eV": 0.09, "alignment": "straddling (type I), with the lower conduction edge in Cu₂CdGeS₄ and the higher valence edge in Cu₂CdGeS₄"}, "standard_errors": {}, "definitions": {"valence_offset_eV": "The film's valence edge less the substrate's.", "conduction_offset_eV": "The film's conduction edge less the substrate's.", "work_of_separation_J_per_m2": "The energy to part the interface into two relaxed slabs, with the film still strained.", "shortest_distance_across_A": "The shortest distance between an atom of the substrate and one of the film.", "interface_dipole_eV": "How far joining raises the film's levels against the substrate's, from where a common vacuum level puts them."}, "search": ["the learned potential PET-MAD, with D3's dispersion, relaxed 32 placings, and has a work of separation of 1.81 J/m² for this one", "Cu₂CdGeS₄ ends, before relaxing and in one cell of its face, in CdS, CuS at 0.4 Å, CuS at 1.3 Å, GeS at 1.7 Å", "SiC ends, before relaxing and in one cell of its face, in SiC, Si₂C₂ at 0.9 Å, SiC at 1.8 Å, SiC at 2.7 Å"], "other_endings": [], "bonding": "shortest distance across 1.84 Å (C–S, the film's atom first); contacts within 1.17 times their covalent radii and 0.7 Å of both atoms' shortest: C–S 1.6 per nm² at 1.84 Å, C–Ge 1.6 per nm² at 2.05 Å, C–Cu 1.6 per nm² at 2.09 Å, C–Cd 1.6 per nm² at 2.24 Å, Si–S 3.2 per nm² at 2.25–2.29 Å, Si–Cu 3.2 per nm² at 2.26–2.30 Å", "structure": {"cell_A": [[6.278, 0.0, 0.0], [0.0, 10.056, 0.0], [0.0, 0.0, 56.0]], "symbols": "Cd S S Cu Cu S Ge S S Ge S Cu Cu S S Cd Cd S S Cu Cu S Ge S S Ge S Cu Cu S S Cd Cd S S Cu Cu S Ge S S Ge S Cu Cu S S Cd Cd S S Cu Cu S Ge S S Ge S Cu Cu S S Cd Cd S S Cu Cu S Ge S S Ge S Cu Cu S S Cd Si C Si Si C C Si C Si C Si Si C C Si C Si C Si Si C C Si C Si C Si Si C C Si C Si C Si Si C C Si C Si C Si Si C C Si C Si C Si Si C C Si C Si C Si Si C C Si C Si C Si Si C C Si C Si C Si Si C C Si C Si C Si Si C C Si C Si C Si Si C C Si C Si C Si Si C C Si C Si C Si Si C C Si C", "substrate_atoms": 80, "positions_from_the_learned_potential_A": [[6.04, 6.88, 7.56], [3.68, 6.53, 6.91], [0.93, 9.05, 7.42], [3.03, 8.42, 7.9], [5.99, 3.12, 8.77], [3.92, 3.09, 8.07], [3.19, 5.1, 8.57], [0.92, 5.0, 8.69], [4.12, 9.8, 9.23], [0.09, 9.66, 9.38], [0.98, 1.6, 9.75], [3.28, 1.81, 9.82], [0.02, 6.04, 10.53], [4.01, 5.83, 10.56], [0.64, 8.2, 11.0], [3.19, 8.2, 11.0], [0.04, 2.45, 11.96], [3.79, 2.43, 11.94], [0.89, 4.8, 12.31], [3.16, 4.6, 12.31], [0.02, 8.99, 13.06], [4.03, 9.02, 13.27], [3.2, 1.02, 13.58], [0.96, 0.9, 13.71], [4.1, 5.56, 14.15], [0.06, 5.44, 14.29], [0.89, 7.5, 14.6], [3.16, 7.53, 14.8], [0.02, 1.86, 15.56], [4.03, 1.66, 15.56], [0.65, 4.04, 15.94], [3.19, 4.03, 15.95], [0.05, 8.27, 16.87], [3.78, 8.26, 16.89], [0.89, 0.59, 17.27], [3.16, 0.38, 17.27], [0.02, 4.77, 18.02], [4.03, 4.8, 18.23], [3.2, 6.86, 18.54], [0.96, 6.75, 18.68], [4.1, 1.34, 19.11], [0.06, 1.23, 19.25], [0.89, 3.29, 19.56], [3.16, 3.32, 19.77], [0.02, 7.71, 20.52], [4.03, 7.5, 20.52], [0.65, 9.88, 20.9], [3.19, 9.87, 20.92], [0.05, 4.06, 21.84], [3.78, 4.05, 21.85], [0.89, 6.43, 22.23], [3.16, 6.22, 22.24], [0.02, 0.56, 22.99], [4.03, 0.59, 23.19], [3.2, 2.65, 23.5], [0.96, 2.53, 23.64], [4.1, 7.19, 24.08], [0.06, 7.07, 24.21], [0.89, 9.13, 24.52], [3.16, 9.16, 24.73], [0.02, 3.49, 25.48], [4.03, 3.28, 25.48], [0.6, 5.67, 25.83], [3.13, 5.61, 25.77], [0.18, 0.38, 26.65], [3.92, 9.86, 26.8], [0.97, 2.6, 27.45], [3.05, 1.89, 27.06], [6.09, 6.59, 27.72], [3.86, 6.27, 28.13], [3.2, 8.38, 28.34], [0.97, 8.53, 28.2], [4.22, 3.02, 28.8], [6.28, 3.29, 29.77], [0.62, 5.52, 29.52], [3.09, 4.72, 29.84], [0.7, 9.01, 30.33], [4.55, 8.86, 30.28], [1.15, 1.16, 30.67], [3.76, 1.21, 30.4], [2.84, 0.71, 49.05], [2.85, 9.06, 49.09], [4.41, 8.3, 48.49], [4.41, 3.37, 48.23], [4.41, 6.5, 48.28], [4.42, 1.56, 48.51], [2.84, 5.92, 47.57], [2.84, 3.99, 47.51], [1.28, 0.77, 46.57], [1.28, 8.99, 46.59], [2.85, 8.36, 45.74], [2.84, 3.35, 45.7], [2.85, 6.48, 45.72], [2.85, 1.47, 45.76], [4.41, 5.88, 44.87], [4.42, 3.96, 44.87], [2.85, 0.82, 43.95], [2.85, 8.98, 43.95], [4.42, 8.37, 43.07], [4.41, 3.34, 43.09], [4.42, 6.47, 43.08], [4.42, 1.45, 43.08], [2.84, 5.85, 42.21], [2.85, 3.95, 42.22], [1.28, 0.82, 41.3], [1.28, 8.98, 41.29], [2.85, 8.37, 40.42], [2.84, 3.34, 40.44], [2.85, 6.47, 40.43], [2.85, 1.45, 40.43], [4.41, 5.85, 39.56], [4.41, 3.95, 39.57], [2.85, 0.82, 38.65], [2.85, 8.98, 38.64], [4.42, 8.37, 37.77], [4.41, 3.34, 37.79], [4.42, 6.47, 37.78], [4.42, 1.45, 37.78], [2.84, 5.85, 36.9], [2.85, 3.95, 36.91], [1.26, 0.82, 36.0], [1.27, 8.98, 35.97], [2.84, 8.37, 35.1], [2.85, 3.33, 35.15], [2.86, 6.48, 35.11], [2.82, 1.44, 35.12], [4.45, 5.83, 34.27], [4.43, 3.96, 34.3], [2.84, 0.82, 33.34], [2.82, 8.97, 33.28], [1.22, 8.36, 32.42], [1.29, 3.34, 32.54], [1.28, 6.47, 32.49], [1.23, 1.46, 32.49], [2.87, 5.75, 31.86], [2.86, 3.98, 31.75], [5.98, 0.71, 49.05], [5.98, 9.06, 49.09], [1.27, 8.3, 48.49], [1.27, 3.37, 48.23], [1.27, 6.5, 48.28], [1.28, 1.56, 48.51], [5.98, 5.92, 47.57], [5.98, 3.99, 47.51], [4.42, 0.77, 46.57], [4.42, 8.99, 46.59], [5.98, 8.36, 45.74], [5.98, 3.35, 45.7], [5.98, 6.48, 45.72], [5.99, 1.47, 45.76], [1.27, 5.88, 44.87], [1.28, 3.96, 44.87], [5.98, 0.82, 43.95], [5.99, 8.98, 43.95], [1.28, 8.37, 43.07], [1.28, 3.34, 43.09], [1.28, 6.47, 43.08], [1.28, 1.45, 43.08], [5.98, 5.85, 42.21], [5.98, 3.95, 42.22], [4.42, 0.82, 41.3], [4.42, 8.98, 41.29], [5.98, 8.37, 40.42], [5.98, 3.34, 40.44], [5.99, 6.47, 40.43], [5.98, 1.45, 40.43], [1.28, 5.85, 39.56], [1.28, 3.95, 39.57], [5.98, 0.82, 38.65], [5.99, 8.98, 38.64], [1.28, 8.37, 37.77], [1.28, 3.34, 37.79], [1.28, 6.47, 37.78], [1.28, 1.45, 37.78], [5.98, 5.85, 36.9], [5.98, 3.95, 36.91], [4.4, 0.82, 36.0], [4.4, 8.98, 35.98], [5.97, 8.37, 35.12], [5.98, 3.32, 35.16], [5.99, 6.49, 35.13], [5.98, 1.44, 35.12], [1.28, 5.84, 34.29], [1.28, 3.95, 34.31], [5.91, 0.83, 33.33], [5.94, 8.99, 33.33], [4.4, 8.34, 32.48], [4.41, 3.28, 32.53], [4.49, 6.48, 32.4], [4.37, 1.46, 32.54], [6.08, 5.71, 31.61], [5.98, 3.87, 31.72]], "relaxed_positions_A": [[6.04, 6.88, 7.56], [3.68, 6.53, 6.91], [0.93, 9.05, 7.42], [3.03, 8.42, 7.9], [5.99, 3.12, 8.77], [3.92, 3.09, 8.07], [3.19, 5.1, 8.57], [0.92, 5.0, 8.69], [4.12, 9.8, 9.23], [0.09, 9.66, 9.38], [0.98, 1.6, 9.75], [3.28, 1.81, 9.82], [0.02, 6.04, 10.53], [4.01, 5.83, 10.56], [0.64, 8.2, 11.0], [3.19, 8.2, 11.0], [0.04, 2.45, 11.96], [3.79, 2.43, 11.94], [0.89, 4.8, 12.31], [3.16, 4.6, 12.31], [0.02, 8.99, 13.06], [4.03, 9.02, 13.27], [3.2, 1.02, 13.58], [0.96, 0.9, 13.71], [4.1, 5.56, 14.15], [0.06, 5.44, 14.29], [0.89, 7.5, 14.6], [3.16, 7.53, 14.8], [0.02, 1.86, 15.56], [4.03, 1.66, 15.56], [0.65, 4.04, 15.94], [3.19, 4.03, 15.95], [0.05, 8.27, 16.87], [3.78, 8.26, 16.89], [0.89, 0.59, 17.27], [3.16, 0.38, 17.27], [0.02, 4.77, 18.02], [4.03, 4.8, 18.23], [3.2, 6.86, 18.54], [0.96, 6.75, 18.68], [4.1, 1.34, 19.11], [0.06, 1.23, 19.25], [0.89, 3.29, 19.56], [3.16, 3.32, 19.77], [0.02, 7.71, 20.52], [4.03, 7.5, 20.52], [0.65, 9.88, 20.9], [3.19, 9.87, 20.92], [0.05, 4.06, 21.84], [3.78, 4.05, 21.85], [0.89, 6.43, 22.23], [3.16, 6.22, 22.24], [0.02, 0.56, 22.99], [4.03, 0.59, 23.19], [3.2, 2.65, 23.5], [0.96, 2.53, 23.64], [4.1, 7.19, 24.08], [0.06, 7.07, 24.21], [0.89, 9.13, 24.52], [3.16, 9.16, 24.73], [0.02, 3.49, 25.48], [4.03, 3.28, 25.48], [0.6, 5.67, 25.83], [3.13, 5.61, 25.79], [0.17, 0.37, 26.66], [3.92, 9.85, 26.8], [0.96, 2.57, 27.44], [3.08, 1.89, 27.09], [6.12, 6.59, 27.73], [3.87, 6.26, 28.14], [3.21, 8.37, 28.35], [0.99, 8.53, 28.19], [4.22, 3.03, 28.82], [6.29, 3.29, 29.82], [0.59, 5.52, 29.53], [3.07, 4.72, 29.84], [0.66, 9.05, 30.32], [4.52, 8.87, 30.29], [1.14, 1.18, 30.7], [3.76, 1.22, 30.43], [2.83, 0.71, 49.09], [2.83, 9.06, 49.12], [4.4, 8.3, 48.53], [4.4, 3.38, 48.26], [4.4, 6.5, 48.31], [4.4, 1.56, 48.55], [2.83, 5.92, 47.61], [2.83, 3.99, 47.55], [1.26, 0.78, 46.61], [1.26, 8.99, 46.62], [2.83, 8.37, 45.77], [2.83, 3.35, 45.74], [2.83, 6.48, 45.75], [2.83, 1.47, 45.8], [4.4, 5.88, 44.9], [4.4, 3.96, 44.91], [2.83, 0.82, 43.99], [2.83, 8.98, 43.98], [4.4, 8.37, 43.11], [4.4, 3.34, 43.12], [4.4, 6.48, 43.12], [4.4, 1.45, 43.12], [2.83, 5.85, 42.24], [2.83, 3.95, 42.25], [1.26, 0.82, 41.34], [1.26, 8.98, 41.33], [2.83, 8.37, 40.46], [2.83, 3.34, 40.47], [2.83, 6.48, 40.46], [2.83, 1.45, 40.46], [4.4, 5.85, 39.59], [4.4, 3.95, 39.6], [2.83, 0.82, 38.68], [2.83, 8.98, 38.68], [4.4, 8.37, 37.8], [4.4, 3.34, 37.82], [4.4, 6.48, 37.81], [4.4, 1.45, 37.81], [2.83, 5.85, 36.94], [2.83, 3.95, 36.95], [1.25, 0.82, 36.03], [1.25, 8.98, 36.01], [2.82, 8.37, 35.12], [2.84, 3.33, 35.18], [2.85, 6.48, 35.14], [2.8, 1.44, 35.16], [4.43, 5.84, 34.3], [4.41, 3.97, 34.34], [2.83, 0.82, 33.36], [2.81, 8.98, 33.31], [1.21, 8.37, 32.4], [1.28, 3.36, 32.57], [1.27, 6.48, 32.53], [1.22, 1.47, 32.51], [2.86, 5.78, 31.86], [2.85, 4.01, 31.79], [5.97, 0.71, 49.09], [5.97, 9.06, 49.12], [1.26, 8.3, 48.53], [1.26, 3.38, 48.26], [1.26, 6.5, 48.31], [1.26, 1.56, 48.55], [5.97, 5.92, 47.61], [5.97, 3.99, 47.55], [4.4, 0.78, 46.61], [4.4, 8.99, 46.62], [5.97, 8.37, 45.77], [5.97, 3.35, 45.74], [5.97, 6.48, 45.75], [5.97, 1.47, 45.8], [1.26, 5.88, 44.9], [1.26, 3.96, 44.91], [5.97, 0.82, 43.99], [5.97, 8.98, 43.98], [1.26, 8.37, 43.11], [1.26, 3.34, 43.12], [1.26, 6.48, 43.12], [1.26, 1.45, 43.12], [5.97, 5.85, 42.24], [5.97, 3.95, 42.25], [4.4, 0.82, 41.34], [4.4, 8.98, 41.33], [5.97, 8.37, 40.46], [5.97, 3.34, 40.47], [5.97, 6.48, 40.46], [5.97, 1.45, 40.46], [1.26, 5.85, 39.59], [1.26, 3.95, 39.6], [5.97, 0.82, 38.68], [5.97, 8.98, 38.68], [1.26, 8.37, 37.8], [1.26, 3.34, 37.82], [1.26, 6.48, 37.81], [1.26, 1.45, 37.81], [5.97, 5.85, 36.94], [5.97, 3.95, 36.95], [4.39, 0.82, 36.02], [4.39, 8.98, 36.02], [5.96, 8.38, 35.14], [5.97, 3.33, 35.18], [5.98, 6.49, 35.16], [5.96, 1.44, 35.15], [1.27, 5.85, 34.31], [1.26, 3.96, 34.34], [5.9, 0.83, 33.35], [5.93, 8.99, 33.35], [4.39, 8.35, 32.51], [4.4, 3.3, 32.56], [4.48, 6.49, 32.44], [4.35, 1.47, 32.57], [6.08, 5.73, 31.63], [5.97, 3.89, 31.75]], "largest_force_eV_per_A": 0.04}, "notes_on_the_results": {"warnings": ["Alone, the slab of SiC has states deep in its gap, as a face that isn't fully reconstructed does. Its bare levels, the dipole and the work may therefore be far from a real surface's, and so may the line-up where the crystals hardly bond."]}, "run_times": ["structure search with the learned potential PET-MAD and D3 (192 atoms): 439 s on 16 vCPUs (Intel Xeon).", "r²SCAN+rVV10 potentials and edges of a bulk crystal in our DFT code, 2 runs (8 to 16 atoms): 9 to 12 s each on 16 vCPUs (AMD EPYC).", "HSE06 band edges of a bulk crystal in our DFT code, 2 runs (8 to 16 atoms): 6 to 14 s each on 16 vCPUs (AMD EPYC).", "r²SCAN+rVV10 relaxation of a slab in our DFT code, 3 runs (80 to 192 atoms): 96 to 736 s each on 16 vCPUs (AMD EPYC).", "r²SCAN+rVV10 single point of a slab in our DFT code, 3 runs (80 to 192 atoms): 26 to 213 s each on 16 vCPUs (AMD EPYC)."]}